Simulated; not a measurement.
{"series": "Ordered monolayers: R–NH₂ → RNH₂*; bare rutile SnO₂(110); 4.66 molecules per nm²", "what_changes": "the tail", "about": "These values are gathered from the members' own records, and the series may have further members that aren't given here. A pair of members is compared in the methods that have both. The methods disagree on it if two put it in opposite orders, each by more than any stated margin, and it's otherwise too close to tell if one is within that margin. Signs are counted likewise. A percentage is null where the mean size is within the margin. Agreement between methods doesn't show that they're right.", "quantities": [{"quantity": "the energy of the equation, per molecule, in eV", "methods_and_checks": ["Plane-wave PAW DFT in VASP 6.6.1, at 0 K with no vibrations. rev-vdW-DF2 relaxed the structures, and r²SCAN+rVV10, optB88-vdW and BEEF-vdW are single points on those. These calculations missed our marks against measured monolayers, as their changes of work function are off by 69 to 87%, mostly too negative, and their energies are unchecked. A second, harder search of 55 random layers found a packing over 0.1 eV lower for 3 of them, by up to 0.3 eV (16%). It moved their changes of work function, which depend strongly on the packing, by about 0.14 eV (12%) on average, and by up to 1.6 eV."], "members": [{"member": "R = butyl", "note": "Not every molecule has a bond to the face, going by distances.", "rev-vdW-DF2": -1.54, "r²SCAN+rVV10": -1.66, "optB88-vdW": -1.73, "BEEF-vdW": -1.28}, {"member": "R = octyl", "note": "Not every molecule has a bond to the face, going by distances.", "rev-vdW-DF2": -1.87, "r²SCAN+rVV10": -1.98, "optB88-vdW": -2.19, "BEEF-vdW": -1.55}, {"member": "R = dodecyl", "note": "Not every molecule has a bond to the face, going by distances.", "rev-vdW-DF2": -2.21, "r²SCAN+rVV10": -2.35, "optB88-vdW": -2.69, "BEEF-vdW": -1.71}, {"member": "R = octadecyl", "note": "Not every molecule has a bond to the face, going by distances.", "rev-vdW-DF2": -2.74, "r²SCAN+rVV10": -2.89, "optB88-vdW": -3.44, "BEEF-vdW": -2.08}], "agreement": {"margin": 0.1, "all methods": {"on_each_member's_sign": {"agree": 4, "disagree": 0}, "on_each_pair's_order": {"agree": 6, "disagree": 0}}, "r²SCAN+rVV10 against rev-vdW-DF2": {"on_each_member's_sign": {"agree": 4, "disagree": 0}, "on_each_pair's_order": {"agree": 6, "disagree": 0}, "mean_difference": -0.13, "mean_absolute_difference_as_percent_of_the_mean_size": 6.2, "mean_absolute_difference_in_changes_between_members_as_percent_of_their_mean_size": 3.6}, "optB88-vdW against rev-vdW-DF2": {"on_each_member's_sign": {"agree": 4, "disagree": 0}, "on_each_pair's_order": {"agree": 6, "disagree": 0}, "mean_difference": -0.422, "mean_absolute_difference_as_percent_of_the_mean_size": 20.2, "mean_absolute_difference_in_changes_between_members_as_percent_of_their_mean_size": 42.9}, "BEEF-vdW against rev-vdW-DF2": {"on_each_member's_sign": {"agree": 4, "disagree": 0}, "on_each_pair's_order": {"agree": 6, "disagree": 0}, "mean_difference": 0.435, "mean_absolute_difference_as_percent_of_the_mean_size": 20.8, "mean_absolute_difference_in_changes_between_members_as_percent_of_their_mean_size": 35.0}}}, {"quantity": "the change of work function, in eV", "methods_and_checks": ["Plane-wave PAW DFT in VASP 6.6.1, at 0 K with no vibrations. rev-vdW-DF2 relaxed the structures, and r²SCAN+rVV10, optB88-vdW and BEEF-vdW are single points on those. These calculations missed our marks against measured monolayers, as their changes of work function are off by 69 to 87%, mostly too negative, and their energies are unchecked. A second, harder search of 55 random layers found a packing over 0.1 eV lower for 3 of them, by up to 0.3 eV (16%). It moved their changes of work function, which depend strongly on the packing, by about 0.14 eV (12%) on average, and by up to 1.6 eV."], "members": [{"member": "R = butyl", "note": "Not every molecule has a bond to the face, going by distances.", "rev-vdW-DF2": -2.16, "r²SCAN+rVV10": -2.21, "optB88-vdW": -2.17, "BEEF-vdW": -2.14}, {"member": "R = octyl", "note": "Not every molecule has a bond to the face, going by distances.", "rev-vdW-DF2": -2.09, "r²SCAN+rVV10": -2.14, "optB88-vdW": -2.1, "BEEF-vdW": -2.07}, {"member": "R = dodecyl", "note": "Not every molecule has a bond to the face, going by distances.", "rev-vdW-DF2": -2.37, "r²SCAN+rVV10": -2.43, "optB88-vdW": -2.38, "BEEF-vdW": -2.34}, {"member": "R = octadecyl", "note": "Not every molecule has a bond to the face, going by distances.", "rev-vdW-DF2": -2.32, "r²SCAN+rVV10": -2.37, "optB88-vdW": -2.32, "BEEF-vdW": -2.3}], "agreement": {"margin": 0.3, "all methods": {"on_each_member's_sign": {"agree": 4, "disagree": 0}, "on_each_pair's_order": {"agree": 0, "disagree": 0, "too_close_to_tell": 6}}, "r²SCAN+rVV10 against rev-vdW-DF2": {"on_each_member's_sign": {"agree": 4, "disagree": 0}, "on_each_pair's_order": {"agree": 0, "disagree": 0, "too_close_to_tell": 6}, "mean_difference": -0.0525, "mean_absolute_difference_as_percent_of_the_mean_size": 2.3, "mean_absolute_difference_in_changes_between_members_as_percent_of_their_mean_size": null}, "optB88-vdW against rev-vdW-DF2": {"on_each_member's_sign": {"agree": 4, "disagree": 0}, "on_each_pair's_order": {"agree": 0, "disagree": 0, "too_close_to_tell": 6}, "mean_difference": -0.0075, "mean_absolute_difference_as_percent_of_the_mean_size": 0.3, "mean_absolute_difference_in_changes_between_members_as_percent_of_their_mean_size": null}, "BEEF-vdW against rev-vdW-DF2": {"on_each_member's_sign": {"agree": 4, "disagree": 0}, "on_each_pair's_order": {"agree": 0, "disagree": 0, "too_close_to_tell": 6}, "mean_difference": 0.0225, "mean_absolute_difference_as_percent_of_the_mean_size": 1.0, "mean_absolute_difference_in_changes_between_members_as_percent_of_their_mean_size": null}}}]}